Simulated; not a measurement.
{"property": "local vibrational modes of a defect", "host": "bixbyite Y₂O₃", "formula": "Y2O3", "defect": "Ca on a site of Y paired with N on a site of O", "symbol": "Ca_Y–N_O", "charge": "+1", "space_group_of_the_host": "Ia-3", "series": ["Local modes of N on a site of O paired with another defect, in bixbyite Y₂O₃", "Local modes of Ca_Y–N_O in bixbyite Y₂O₃, by charge", "Local modes of Ca_Y–N_O(+1) across hosts"], "method": "Every value is calculated by DFT, and not measured, in the plane-wave PAW program VASP 6.6.1, and is in the meta-GGA r²SCAN unless it's under another method's name. The cell has 80 sites, on the lattice of r²SCAN in our DFT code, with one mean-value k-point, a cutoff of 500 eV and the PAW files Ca_sv_GW, N_GW_new, O_GW_new and Y_sv. Its charge has a uniform background, and its forces no correction for that. Each run began with a rough one in PBEsol, from neutral atoms, whose mismatch in charge can set off a BRMIX warning there. The form and spin that it starts from were the lowest at this charge in HSE06, in a search of many sites, shapes and spins in our DFT code, on an earlier build, in which this charge is stable for some Fermi levels. That leaves out states whose carrier spreads into the host's bands. Such a search misses a lower form in about 4% of cases. r²SCAN relaxed that start, and moved the light atom (N#1) by ±0.02 Å along three axes. The other force constants began as the perfect supercell's in r²SCAN, with guessed springs for new bonds. Those that a local mode needs were then calculated, by further moves along it, until at least 95% of it lay along calculated moves. That analysis is by our own code. To compare methods, the screened hybrid HSE06 and the GGAs PBEsol and RPBE were each set to relax the defect in that cell, and to move it there along the highest of those modes, up to three (only the highest of a degenerate set), allowing for a small change in their shape. All keep that one lattice. Each method's own would change its values. There is no dispersion term, spin–orbit coupling, temperature or zero-point expansion of the lattice.", "lab_check": "For modes of heavier atoms, r²SCAN passed a check against 45 measured lines in semiconductors, with none in an oxide. It found no mode for one. Its harmonic values of the rest were 2.0% off on average and 9% at worst, and its changes between defects in one host were 8% off, with the right sign in 269 of the 270 that were over 3%. HSE06 was about 2% off, and PBEsol and RPBE 3 to 4% too low. Over both H and heavier atoms, 45 isotope shifts were 4.6% off. Most of the measured lines were read in abstracts, reviews and tables, and no mode in a gap of the host's bands was among them.", "known_error": "In 95 defects in oxides, nitrides and other crystals with wide gaps, a cell of about twice this size changed local modes by 0.5% on average and 2.6% at most, but for one that relaxed otherwise. A 2×2×2 k-mesh changed those of about 120 defects by 0.2% on average and 3% at most. Harder PAW files at 950 eV changed 115 defects' modes by 0.5% on average and 7% at most. Moving every atom changed three defects' by at most 0.2%. A mode near a band's edge can count as local in one cell and not in another, and one can be missed if it's weakly localised, above all in a gap, or if it lies mostly on a displaced neighbour. Under 1,000 cm⁻¹ HSE06's values, which come from its forces, are now and then rough. ", "definitions": "A local mode here lies outside the perfect crystal's phonon bands (over 1% above their top, or in a gap and 2.5% clear of them), and has at least 30% of its kinetic energy on the light atoms and their neighbours. The defect's other atoms may have modes of their own, which are given apart, and only where they were calculated and lie over 2% above the bands. The point group is that of the atoms within about 3 Å of the defect, to 0.05 Å. Modes that it makes degenerate are given as one, at their mean, since the cell's shape and its k-points can split them, and can lower the point group too. Wavenumbers are harmonic unless they're called anharmonic, and are for each element's commonest isotope. Whether a mode shows in infrared absorption or Raman scattering isn't calculated. A light atom's force constants and own wavenumbers are with every other atom held, along its three principal axes, and aren't lines of a spectrum. Its quartiles are those of the wavenumbers among which its kinetic energy along that axis is shared once all atoms move. Inside the host's bands these are rough, since they rest mostly on the perfect crystal's force constants, and are no sharp lines. A small v is a vacancy.", "notes": ["In the search this charge was stable over less than 0.15 eV of Fermi levels in HSE06, so it may not occur in equilibrium."], "structure_in_r²SCAN": {"shape": "One N lies between the sites, with 1 O at 1.40 Å, 1 Ca at 2.36 Å and 2 Y at 2.46 to 2.62 Å. One Ca lies on a 6-fold site of Y, with 5 O at 2.27 to 2.32 Å and 1 N at 2.36 Å. A 4-fold site of O is empty, 1.07 Å from the N and 2.43 Å from the Ca. Those two atoms are 2.36 Å apart. Of the host's other atoms, these have drawn apart: Y–O from 2.33 to 3.25 Å.", "point_group": "C1", "atoms_Å": {"N#1": "0.000 0.000 0.000", "O#2": "-0.121 0.902 -1.065", "Ca#3": "-2.284 0.281 -0.521", "Y#4": "1.041 0.402 2.188", "Y#5": "1.028 -2.394 -0.228"}, "largest_force_left_eV/Å": 0.007}, "electrons_in_r²SCAN": {"net_spin_μB": 1, "moments_in_the_atoms'_spheres_μB": {"N#1": 0.52, "O#2": 0.17}, "least_gap_within_one_spin_at_the_k_point_eV": 1.07, "energies_of_other_net_spins_above_it_unrelaxed_eV": {"3 μB": 3.14}}, "top_of_the_host's_phonon_bands_in_r²SCAN": "619 cm⁻¹, from the force constants of a perfect cell of 160 sites. Those lack the long-range field of the longest longitudinal optical waves, which may lie higher, or in a gap. Without that field a gap among the optical bands can also close, and a mode in it then isn't listed.", "local_modes": [{"r²SCAN_wavenumber_cm⁻¹": 978, "degeneracy": 1, "lies": "58% above the host's phonon bands", "motion": "It mainly stretches O#2–N#1.", "shares_of_its_kinetic_energy": {"N#1": 0.55, "O#2": 0.44}, "moves_for_a_longest_of_1": {"N#1": "0.13 -0.61 0.78", "O#2": "-0.04 0.55 -0.63"}, "changes_of_bonds_with_those_moves": {"N#1–O#2": 1.84, "N#1–Ca#3": 0.37, "N#1–Y#4": -0.67, "N#1–Y#5": -0.55}, "direction_of_N#1's_move": "10° from a ⟨110⟩ direction", "isotopes_in_r²SCAN": [{"change": "¹⁵N in place of ¹⁴N at N#1", "wavenumber_cm⁻¹": 960, "shift_cm⁻¹": -18.0}, {"change": "¹⁸O in place of ¹⁶O at O#2", "wavenumber_cm⁻¹": 954, "shift_cm⁻¹": -24.3}], "by_method_cm⁻¹": {"r²SCAN": 978, "HSE06": 1065, "PBEsol": 1008, "RPBE": 968}, "methods'_range_as_%_of_their_mean": 9.6}], "light_atoms_in_r²SCAN": [{"atom": "N#1", "neighbours_Å": {"O#2": 1.401, "Ca#3": 2.36, "Y#4": 2.456, "Y#5": 2.616}, "principal_axes": [{"axis": "-0.18 0.59 -0.78", "force_constant_eV/Å²": 28.5, "own_wavenumber_cm⁻¹": 744, "quartiles_cm⁻¹": [190, 980, 980]}, {"axis": "0.98 0.21 -0.06", "force_constant_eV/Å²": 6.68, "own_wavenumber_cm⁻¹": 360, "quartiles_cm⁻¹": [250, 370, 420]}, {"axis": "-0.13 0.78 0.62", "force_constant_eV/Å²": 3.42, "own_wavenumber_cm⁻¹": 258, "quartiles_cm⁻¹": [230, 230, 260]}]}], "bonds_by_method_Å": {"N#1–O#2": {"r²SCAN": 1.401, "HSE06": 1.379, "PBEsol": 1.385, "RPBE": 1.405}}, "host_crystal": {"primitive_cell_Å": ["5.3045 5.3045 5.3045", "5.3045 -5.3045 -5.3045", "-5.3045 5.3045 -5.3045"], "supercell_matrices": {"80 sites": [[1, 0, 1], [0, 1, 1], [-1, -1, 0]]}}, "run_times": ["r²SCAN relaxation, force constants and local modes, in VASP, in the small cell (80 atoms): 3,722 s on 16 vCPUs (AMD EPYC).", "HSE06 relaxation and displacements, in VASP, in the small cell (80 atoms): 6,827 s on 32 vCPUs (Intel Xeon).", "PBEsol relaxation and displacements, in VASP, in the small cell (80 atoms): 1,256 s on 16 vCPUs (Intel Xeon).", "RPBE relaxation and displacements, in VASP, in the small cell (80 atoms): 1,257 s on 16 vCPUs (Intel Xeon).", "r²SCAN single point at another spin, in VASP, in the small cell (80 atoms): 193 s on 16 vCPUs (AMD EPYC)."]}